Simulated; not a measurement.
{"property": "migration barrier, by several methods", "host": "SiGe", "host_structure": "ordered zinc-blende", "defect": "interstitial K", "charge": 1, "unpaired_electrons": 0, "definition": "The highest point of the lowest path that was found on which the guest can travel without end in at least one direction, counted from the defect's lowest form (a form is a relaxed local minimum), at a fixed charge and spin. As for diffusion in equilibrium, the path needn't pass through that form, though a guest that starts there has to get out of it first. The guest may take a host atom's site while that atom stays beside it (within 3.3 Å for the lowest form, unless the path has a lower one, and about 4.7 Å on the way, or 0.3 Å more in the larger cell). It leaves out the energy to form the defect, and any trapping at others. That path is r²SCAN's, for travel in all three dimensions. Only this charge was tried. It needn't be the stable one at a given Fermi level.", "in_every_method": "The structures are r²SCAN's, in fixed supercells on the host's r²SCAN lattice, and the other methods' values are at those. A method shares the doubts of those that it builds on. There is no zero-point, thermal or spin–orbit term, and the two functionals have no added dispersion term. The values are for supercells with no spin polarisation, and a state with opposite moments on two parts of the defect can be lower. A charged cell has a uniform background, and no correction, which would nearly cancel in a barrier.", "check_against_measurements": "The measured barriers were of guests and vacancies, mostly in silicon, all under 2.1 eV, and none of a halogen. RPA+ and CCSD(T) came no nearer than r²SCAN. The search can miss a lower form or path, which no later method would mend, and a measured barrier can include trapping or be along a harder direction.", "methods": [{"method": "r²SCAN", "program": "dft", "how": "Plane-wave PAW DFT, on the host's r²SCAN lattice, with the supercell fixed and all atoms free. Forms were relaxed from many starts and joined by climbing-image elastic bands, in r²SCAN at 420 eV, in 64 sites with 2×2×2 k-points. The search then went on from its low forms and hops in 216 sites with one mean-value k-point. In all it took 78 relaxations and 57 bands in r²SCAN. r²SCAN's barrier is from single points on the deciding structures, at 520 eV with 2×2×2 k-points. Those runs were made earlier, and aren't among the times below.", "known_error": "It missed 20 measured barriers in covalent semiconductors by 0.11 eV on average (at worst 0.75 too low).", "barrier_eV": 1.46}, {"method": "HSE06", "program": "dft", "how": "r²SCAN's value, plus the change from r²SCAN to HSE06 in self-consistent single points, in 64 sites at 520 eV with 2×2×2 k-points.", "known_error": "It missed 20 measured barriers in covalent semiconductors by 0.14 eV on average (at worst 0.76 too low).", "barrier_eV": 1.52}, {"method": "RPA+ on r²SCAN's orbitals", "program": "dft", "how": "r²SCAN's value, plus the change from r²SCAN to exact exchange with random-phase correlation and a local short-range correction, evaluated once on r²SCAN's orbitals. That is for the whole cell of 64 sites at 500 eV, without the cores' correlation, at the one k-point (½, ½, 0).", "known_error": "It missed 19 measured barriers in covalent semiconductors by 0.11 eV on average (at worst 0.78 too low). Another k-point moved its change by up to 0.24 eV in a test with a small gap, and by 0.03 or less in four others.", "barrier_eV": 1.51, "each_run_with_its_scf": ["15.2 minutes on 32 vCPUs, with 18 GiB", "16.6 minutes on 32 vCPUs, with 18 GiB"]}, {"method": "RPA+ on HSE06's orbitals", "program": "dft", "how": "HSE06's value, plus the change from HSE06 to exact exchange with random-phase correlation and a local short-range correction, evaluated once on HSE06's orbitals. That is for the whole cell of 64 sites at 500 eV, without the cores' correlation, at the one k-point (½, ½, 0).", "known_error": "It missed 20 measured barriers in covalent semiconductors by 0.11 eV on average (at worst 0.77 too low). Other k-points moved its change by up to 0.05 eV in five hops in Si and Ge.", "barrier_eV": 1.51, "each_run_with_its_scf": ["19.3 minutes on 32 vCPUs, with 24 GiB", "20.4 minutes on 32 vCPUs, with 24 GiB"]}, {"method": "CCSD(T) embedded in RPA+", "program": "dft", "how": "The value in RPA+ on HSE06's orbitals, plus the change when coupled cluster with singles, doubles and perturbative triples replaces it for a region around the defect, in the same cell and at the same k-point. It keeps about 8 to 11 virtual natural orbitals for each occupied one, with an MP2 correction for more. The rest of the crystal stays in RPA+.", "known_error": "It missed 20 measured barriers in covalent semiconductors by 0.11 eV on average (at worst 0.73 too low). A larger region or more virtual orbitals moved it by up to 0.03 eV in five simple closed-shell hops.", "why_null": "It wasn't run, since a region of whole shells, with all the nearest neighbours of the atoms that change, would have over about 48 occupied orbitals, the limit that was set for these machines' memory.", "barrier_eV": null}], "structures": {"about": "r²SCAN's places in the smaller cell, in Å, of the atoms near the change, at the minimum and then at the saddle, where like atoms are paired by nearness. The saddle needn't lie beside the minimum, so the arrows needn't show a single hop, and an atom's periodic image may be nearer to the guest than the place that is shown.", "unit_cell_ang": [[5.545, 0.0, 0.0], [0.0, 5.545, 0.0], [0.0, 0.0, 5.545]], "supercell_ang": [[0.0, 0.0, 11.09], [11.09, 0.0, 0.0], [0.0, 11.09, 0.0]], "atoms": ["K 0.00 0.00 0.00 → 0.70 0.70 -0.70", "Si 1.51 -1.51 -1.51 → 1.52 -1.63 -1.52", "Si -1.51 1.51 -1.51 → -1.63 1.52 -1.52", "Si 1.51 1.51 1.51 → 1.52 1.52 1.63", "Ge 0.00 0.00 -2.88 → -0.14 -0.14 -3.02", "Ge 2.88 0.00 0.00 → 3.02 -0.14 0.14", "Ge 0.00 2.88 0.00 → -0.14 3.02 0.14", "Si -1.51 -1.51 1.51 → -1.32 -1.32 1.32", "Ge -2.88 0.00 0.00 → -2.79 0.04 -0.04", "Ge 0.00 0.00 2.88 → 0.04 0.04 2.79", "Ge 0.00 -2.88 0.00 → 0.04 -2.79 -0.04"]}, "run_times": ["r²SCAN single point, in the DFT code, 2 runs (65 atoms): 23 to 31 s each on 16 vCPUs (AMD EPYC).", "HSE06 single point, in the DFT code, 2 runs (65 atoms): 114 to 126 s each on 16 vCPUs (AMD EPYC).", "RPA+ single point on r²SCAN's orbitals, in the DFT code, 2 runs (65 atoms): 916 to 1,000 s each on 32 vCPUs (AMD EPYC).", "RPA+ single point on HSE06's orbitals, in the DFT code, 2 runs (65 atoms): 1,159 to 1,227 s each on 32 vCPUs (AMD EPYC)."]}